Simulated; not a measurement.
{"formula": "Mn2AsTe", "space_group": "P-6m2", "property": "orbital make-up of the electronic states", "method": {"name": "r²SCAN, with Löwdin's projections of the states", "program": "our DFT code", "known_error": "In our tests on 61 crystals, our DFT code and VASP agreed within 0.05 eV on a centre and 1 point on a share nine times in ten, but another choice of orbitals often changes a share by 10 to 60% of itself, and typically moves a centre by 0.1 eV, or by 0.3 for an early metal's d and 0.7 for a metal's p."}, "notes": ["Our DFT code projects the states on free atoms' orbitals, made orthogonal by Löwdin's method, and our own script averages over energy, so counts and shares are approximate.", "A shell's centre is the mean energy of the middle 80% of its filled states, over all its element's atoms, and its marks are the means around their 10% and 90% points. Its count includes its share of the bonds, so a formally empty shell has one too.", "Energies are from the Fermi level, and states are counted down to −12 eV, or −17 for As 4s, As 4p, Te 5s and Te 5p. A shell may have gaps between its marks, so its centre is a mean and needn't be a level. Weight in a distant band can pull a mark far out, and the centre too.", "Densities of states are of both spins, and are converged to about 5%, except beside narrow peaks and in dips. Those at the Fermi level are averaged over about 0.1 eV, so beside a steep edge they take in its tail.", "The rest of the states lies in shells that aren't named, such as most elements' outer s, or in no orbital, as between the atoms. Most metals' empty p shells aren't projected on, so their neighbours' counts and shares take in part of that weight.", "These states are calculated without spin–orbit coupling, which would split Te 5p.", "The remaining notes are on the crystal's structure and ground state.", "r²SCAN can give a metal moments that are too large, or that the real one lacks, and can choose the wrong order.", "r²SCAN's large moments on Mn made several metals' volumes over 5% too large in our tests."], "caution": "The crystal's structure or ground state is in some doubt; see the notes after the results.", "values": {"filled_shells": {"Mn 3d": {"electrons_per_atom": 5.5, "centre_eV": -3.48, "lower_mark_eV": -4.7, "upper_mark_eV": -1.5}, "As 4s": {"electrons_per_atom": 1.8, "centre_eV": -11.04, "lower_mark_eV": -11.7, "upper_mark_eV": -7.5}, "As 4p": {"electrons_per_atom": 4.2, "centre_eV": -3.01, "lower_mark_eV": -5.3, "upper_mark_eV": -0.7}, "Te 5s": {"electrons_per_atom": 1.8, "centre_eV": -11.88, "lower_mark_eV": -12.7, "upper_mark_eV": -8.6}, "Te 5p": {"electrons_per_atom": 4.8, "centre_eV": -3.54, "lower_mark_eV": -5.6, "upper_mark_eV": -1.0}}, "states_at_the_fermi_level_per_eV_per_atom": 0.41, "mean_states_per_eV_per_atom_in_ranges_from_the_fermi_level": {"−1.5 to 0 eV": 0.48, "−0.3 to 0 eV": 0.45, "0 to 0.3 eV": 0.54, "0 to 1.5 eV": 0.49}, "shares_at_the_fermi_level_percent": {"Mn 3d": 36, "As 4p": 32, "Te 5p": 23, "As 4s": 1, "Te 5s": 1, "the rest": 8}, "states_at_the_fermi_level_per_eV_per_atom_of_its_element": {"Mn 3d": 0.29, "As 4s": 0.01, "As 4p": 0.52, "Te 5s": 0.009, "Te 5p": 0.37}}, "structure": {"cell": {"a": 3.934, "c": 6.222}, "sites": [["Mn", "2g", 0, 0, 0.2237], ["As", "1c", "1/3", "2/3", 0], ["Te", "1f", "2/3", "1/3", 0.5]], "relaxed_in": "r²SCAN", "starting_structure": "a guess, made by putting other elements into a known structure and scaling its cell"}, "ground_state": {"method": "r²SCAN", "program": "our DFT code", "energy_above_hull_meV_per_atom": 124, "magnetic_order": "antiferromagnetic"}, "notes_on_the_results": {"notes": ["Within 1.5 eV of the Fermi level the density of states, per eV and atom and averaged over about 0.1 eV, is highest (1.13) at the upper end of that range. Within 1.5 eV of the Fermi level it is lowest (0.007) at +0.75 eV.", "The remaining notes are on the crystal's structure and ground state.", "In its magnetic order, a distortion strains the crystal by up to 0.4% and shifts atoms by up to 0.02 Å, which is averaged out in the structure that is given."]}, "run_times": {"this_property": ["Our DFT code, r²SCAN single point with density of states (16 atoms, 150 k-points, 990-point k-mesh for the density of states, spin-polarised): 2.2 min on 16 vCPUs (AMD EPYC)."]}}